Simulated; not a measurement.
{"material": "I4/mmm VNi₃(001) on P4₂/nmc ZrO₂(001)", "family": "metals on semiconductors and insulators", "design": {"substrate": "ZrO2 P4_2/nmc", "film": "VNi3", "fit": 1}, "method": "One abrupt interface between two stoichiometric slabs in vacuum, at 0 K, with the film strained to the substrate. Indices are on the axes of each space group's standard setting. Each crystal was relaxed beforehand in r²SCAN+rVV10 in VASP. The learned potential PET-MAD ranked its faces and endings, and with D3 chose the arrangement, and but for magnetic metals and some other magnets set the film's thinning and inner displacements and each slab's far face, which DFT holds as they are. r²SCAN+rVV10 in our DFT code (PAW, 480 eV, dipole correction) relaxed up to 6 Å on each side of the interface, and the same atoms of each slab alone, for up to three pairs of endings. The values are those of the pair with the highest work of separation less the cost of its two cuts, which is the potential's less what the bare slabs gain in DFT. Band edges are those of the unstrained bulk crystals in HSE06, plus any spin–orbit shift from r²SCAN in VASP, lined up by the atoms' potentials in each slab's middle, and followed to the interface along any field there.", "check_against_measurements": {"summary": "The barriers were compared with published measurements on 249 pairs, whatever face was measured and with a pair's two barriers related by its measured gap, and were 0.45 eV off for electrons and 0.53 for holes (root mean square), with the largest misses on wide gaps. Their differences between two substrates under one metal beat predicting none, though for electrons only narrowly without the gaps of over 5 eV, but those between two metals on one substrate didn't: they were 0.44 eV off against 0.38, though 70% of those measured at 0.2 eV or more had the right sign. The works were compared with those of 62 pairs, mostly from liquid drops on ceramics or glass and then raised by 28% (the median by which the solid metals' calculated surface energies exceed their liquids' measured surface tensions), and were 0.76 J/m² too high on average, most of all on nitrides, SiC and diamond, and their differences were worse than predicting none (1.04 against 0.54 J/m²). The dipole is unchecked. Where two metals' barriers were calculated to differ by 0.65 eV or more, the measured difference was typically a third of that, so a ranking of metals is the calculation's, and may not hold in real contacts. The 25 electron barriers that were calculated at 0.6 eV or less, with 1.5 eV or more for holes, were 0.5 eV too low on average. About a fifth of the library was added after this comparison: most of its magnets, ordered alloys and semimetals, every crystal of over 24 atoms, and those with Pr, Nd or a noble gas. Eleven electron barriers with those metals, seven of them Cr's, were then 0.77 eV off, or 0.43 without Cr on BN, which was 2.2 eV too low. Three more were stopped unfinished.", "properties": {"electron barrier": {"bar": "missed, with an error in a change of substrate of 0.63 eV, against a bar of 0.40 and 1.31 for predicting no change", "least_change_taken_as_resolved": "0.65 eV"}, "hole barrier": {"bar": "missed, with an error in a change of substrate of 0.80 eV, against a bar of 0.40 and 1.71 for predicting no change", "least_change_taken_as_resolved": "0.8 eV"}}, "failed": {"a barrier's change between two metals on one substrate": "an error of 0.44 eV, against a bar of 0.40 and 0.38 for predicting no change", "work of separation": "an error in a change of 1.04 J/m², against a bar of 0.45 and 0.54 for predicting no change"}}, "known_limit": "Against measurements of liquid metals on crystals with a gap, this method's works of separation did worse than predicting no change. They are those of ideal, clean faces, and can be many times the measured ones, above all on diamond, SiC and nitrides.", "warnings": ["Nothing tests how far the two crystals would react in time, or whether this interface could be grown. Other faces, endings or oxygen contents can give very different values."], "substrate": {"formula": "ZrO2", "space_group": "P4_2/nmc", "lattice_lengths_A": [3.596, 3.596, 5.201], "face": "(001)", "cells_in_the_ending": 1, "outer_planes_before_relaxing": "O, Zr at 1.0 Å, O at 2.1 Å, O at 2.6 Å", "on_the_relaxed_bare_face": "each element's outermost atom lies at a depth of 0.0 Å for O and 0.9 Å for Zr", "hse06_gap_eV": 5.69, "r2scan_rvv10_gap_without_spin_orbit_coupling_eV": 4.58, "spin_orbit_coupling_included": true, "bare_ionisation_energy_eV": 8.89, "bare_electron_affinity_eV": 3.2}, "film": {"formula": "VNi3", "space_group": "I4/mmm", "lattice_lengths_A": [3.484, 3.484, 7.109], "face": "(001)", "cells_in_the_ending": 1, "outer_planes_before_relaxing": "VNi, Ni₂ at 1.8 Å", "on_the_relaxed_bare_face": "each element's outermost atom lies at a depth of 0.0 Å for V and 0.1 Å for Ni", "note": "The lattice lengths are the unstrained crystal's, and the bare levels the strained film's.", "bare_work_function_eV": 4.78}, "fit": "1 cell of VNi₃(001) on 1 of ZrO₂(001), with [010] along [100], in 12.9 Å² and 37 atoms; the film is strained by +3.2% and +3.2% in the plane and −3.4% along its normal", "values": {"electron_barrier_eV": 1.76, "hole_barrier_eV": 3.93, "work_of_separation_J_per_m2": 3.02, "shortest_distance_across_A": 1.83, "interface_dipole_eV": -0.18}, "standard_errors": {}, "definitions": {"electron_barrier_eV": "The substrate's conduction edge less the Fermi level.", "hole_barrier_eV": "The Fermi level less the substrate's valence edge.", "work_of_separation_J_per_m2": "The energy to part the interface into two relaxed slabs, with the film still strained.", "shortest_distance_across_A": "The shortest distance between an atom of the substrate and one of the film.", "interface_dipole_eV": "How far joining raises the film's levels against the substrate's, from where a common vacuum level puts them."}, "search": ["the learned potential PET-MAD, with D3's dispersion, relaxed 32 placings of 2 pairs of endings, and has a work of separation of 3.13 J/m² for this one", "ZrO₂ ends, before relaxing and in one cell of its face, in O, Zr at 1.0 Å, O at 2.1 Å, O at 2.6 Å", "VNi₃ ends, before relaxing and in one cell of its face, in VNi, Ni₂ at 1.8 Å"], "other_endings": ["in the same DFT with VNi₃ ending in Ni₂, VNi at 1.8 Å, which ranks 1.19 J/m² behind: electron barrier 1.33 eV, hole barrier 4.37 eV, dipole +0.04 eV and work of separation 1.83 J/m², with a bare work function of 4.57 eV for VNi₃ and Ni–O nearest across (its joined cell's furthest atom, of O, moved 0.17 Å)"], "bonding": "shortest distance across 1.83 Å (V–O, the film's atom first); contacts within 1.17 times their covalent radii and 0.7 Å of both atoms' shortest: V–O 7.7 per nm² at 1.83 Å, Ni–Zr 7.7 per nm² at 2.96 Å", "structure": {"cell_A": [[3.596, 0.0, 0.0], [0.0, 3.596, 0.0], [0.0, 0.0, 44.8]], "symbols": "O Zr O O Zr O O Zr O O Zr O O Zr O O Zr O O Zr O Ni Ni V Ni Ni Ni V Ni Ni Ni V Ni Ni Ni V Ni", "substrate_atoms": 21, "positions_from_the_learned_potential_A": [[1.78, 0.01, 6.82], [1.78, 1.8, 7.76], [3.58, 1.81, 8.7], [1.78, 0.01, 9.43], [3.58, 0.0, 10.4], [3.59, 1.8, 11.41], [1.8, 0.0, 12.01], [1.8, 1.8, 13.02], [0.0, 1.8, 14.06], [1.8, 0.0, 14.58], [0.0, 0.0, 15.62], [0.0, 1.8, 16.67], [1.8, 0.0, 17.18], [1.8, 1.8, 18.23], [0.0, 1.84, 19.28], [1.8, 0.04, 19.83], [3.6, 3.56, 20.82], [3.58, 1.77, 21.86], [1.78, 3.53, 22.46], [1.78, 1.74, 23.43], [3.58, 1.12, 24.25], [1.78, 1.03, 37.98], [3.58, 2.83, 37.98], [1.78, 2.83, 36.41], [3.57, 1.03, 36.4], [3.58, 2.82, 34.67], [1.78, 1.03, 34.67], [3.57, 1.03, 32.97], [1.78, 2.83, 32.97], [1.78, 1.03, 31.25], [3.57, 2.83, 31.25], [1.77, 2.83, 29.55], [3.58, 1.03, 29.54], [3.57, 2.83, 27.83], [1.78, 1.02, 27.84], [3.58, 1.06, 26.07], [1.78, 2.8, 26.18]], "relaxed_positions_A": [[1.78, 0.01, 6.82], [1.78, 1.8, 7.76], [3.58, 1.81, 8.7], [1.78, 0.01, 9.43], [3.58, 0.0, 10.4], [3.59, 1.8, 11.41], [1.8, 0.0, 12.01], [1.8, 1.8, 13.02], [0.0, 1.8, 14.06], [1.8, 0.0, 14.58], [0.0, 0.0, 15.62], [0.0, 1.8, 16.67], [1.8, 0.0, 17.18], [1.8, 1.8, 18.23], [-0.0, 1.8, 19.25], [1.8, 0.01, 19.81], [3.6, 3.59, 20.83], [3.59, 1.79, 21.84], [1.79, 3.54, 22.44], [1.79, 1.76, 23.42], [3.58, 1.14, 24.23], [1.78, 1.02, 37.97], [3.58, 2.82, 37.97], [1.78, 2.82, 36.4], [3.58, 1.02, 36.39], [3.58, 2.82, 34.66], [1.78, 1.02, 34.66], [3.58, 1.02, 32.96], [1.78, 2.82, 32.96], [1.78, 1.02, 31.24], [3.58, 2.82, 31.24], [1.78, 2.82, 29.54], [3.58, 1.02, 29.54], [3.58, 2.82, 27.83], [1.78, 1.0, 27.84], [3.58, 1.07, 26.06], [1.78, 2.79, 26.2]], "largest_force_eV_per_A": 0.013}, "run_times": ["structure search with the learned potential PET-MAD and D3 (37 atoms): 149 s on 16 vCPUs (AMD EPYC).", "r²SCAN+rVV10 potentials and edges of a bulk crystal in our DFT code (6 atoms): 4 s on 16 vCPUs (AMD EPYC).", "HSE06 band edges of a bulk crystal in our DFT code (6 atoms): 6 s on 16 vCPUs (AMD EPYC).", "r²SCAN+rVV10 relaxation of a slab in our DFT code, 5 runs (16 to 37 atoms): 34 to 376 s each on 16 vCPUs (Intel Xeon).", "r²SCAN+rVV10 single point of a slab in our DFT code, 5 runs (16 to 37 atoms): 39 to 162 s each on 16 vCPUs (Intel Xeon)."]}